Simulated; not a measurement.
{"material": "amorphous Sb₂₃Si₁₈Ge₁₂Te₂₆.₃Se₂₀.₇", "family": "chalcogenide glasses", "design": {"Ge": 12, "As": 0, "Sb": 23, "Si": 18, "Ga": 0, "chalcogens": {"Te": 56, "Se": 44}}, "nominal_atomic_percent": {"Sb": 23, "Si": 18, "Ge": 12, "Te": 26.32, "Se": 20.68}, "method": "One small cell of this glass, which a learned potential quenched from the melt. r²SCAN-D3 in the DFT code relaxed the atoms without spin, in a cell whose volume the potential had set, and HSE06 was run on the result. A gap lies between a cell's highest filled and lowest empty levels at Γ. The gap without tail states leaves about four orbitals per hundred atoms out of each band. The formation energy is from the elements' crystals, with no correction. The quench is many orders of magnitude faster than any real melt's, and the glass has no hydrogen or pores, so a deposited film may be denser or lighter. This composition may crystallise or unmix when it is really melted. In tests r²SCAN-D3 lowered the potential's resting cells by 20 to 75 meV/atom, so the potential's structures are approximate.", "check_against_measurements": "None of these values has been checked against measurements.", "atoms_in_the_cell": {"Ge": 9, "Sb": 18, "Se": 16, "Si": 14, "Te": 20}, "shows_crystalline_order": false, "formation_energy_ev_per_atom": -0.048, "r2scan_gap_ev": 0.508, "r2scan_gap_without_tail_states_ev": 1.096, "hse06_gap_ev": 0.689, "hse06_gap_without_tail_states_ev": 1.378, "relaxation": {"converged": true, "steps": 11, "energy_change_ev": -2.38, "largest_force_left_ev_per_angstrom": 0.037}, "structure_from_the_learned_potential": {"cubic_cell_side_angstrom": 13.554, "positions_angstrom": {"Ge": [[2.165, 3.444, 12.267], [2.236, 0.472, 9.898], [6.943, 9.034, 4.486], [1.053, 0.1, 1.069], [3.988, 4.334, 7.599], [11.308, 10.294, 4.659], [8.044, 9.716, 10.861], [1.084, 7.193, 7.028], [1.234, 13.341, 5.156]], "Sb": [[6.725, 0.089, 10.061], [1.776, 6.091, 12.397], [4.128, 10.405, 7.44], [4.774, 8.55, 13.234], [0.051, 10.702, 8.098], [4.137, 0.242, 5.307], [5.458, 6.765, 4.495], [7.531, 2.315, 7.619], [0.227, 9.41, 5.574], [10.041, 11.683, 6.52], [3.512, 6.341, 1.16], [9.52, 8.636, 3.489], [10.911, 9.588, 8.296], [6.958, 10.489, 6.788], [12.446, 13.237, 6.933], [2.139, 9.859, 13.197], [6.0, 11.29, 11.596], [7.216, 2.944, 4.788]], "Se": [[9.402, 11.583, 0.558], [11.983, 8.865, 0.268], [0.532, 1.911, 4.196], [9.073, 4.225, 1.739], [12.935, 3.673, 1.492], [4.481, 7.781, 10.711], [0.839, 11.935, 3.063], [11.347, 5.594, 12.566], [10.492, 5.171, 8.339], [0.288, 5.007, 6.434], [10.689, 3.125, 5.275], [0.102, 2.383, 11.603], [10.915, 0.267, 3.104], [2.297, 10.741, 10.7], [1.284, 1.787, 8.005], [3.622, 2.648, 10.471]], "Si": [[12.787, 4.946, 8.47], [10.912, 3.836, 0.407], [4.744, 1.074, 0.165], [4.36, 9.973, 10.031], [11.613, 11.04, 0.877], [5.449, 1.775, 11.596], [12.083, 11.846, 3.018], [8.406, 9.646, 1.274], [13.32, 2.8, 9.369], [13.232, 5.655, 0.328], [10.053, 3.081, 7.496], [13.074, 7.49, 1.779], [11.998, 1.293, 4.842], [8.084, 2.657, 0.366]], "Te": [[11.146, 1.377, 9.09], [4.369, 3.172, 5.021], [10.147, 1.73, 12.82], [3.845, 7.089, 6.963], [7.709, 8.333, 8.643], [8.185, 7.998, 12.897], [3.464, 12.433, 0.505], [0.136, 7.067, 9.531], [1.839, 8.213, 2.552], [6.83, 13.057, 4.994], [6.135, 10.269, 2.28], [3.112, 2.755, 1.104], [10.263, 11.072, 10.559], [6.469, 4.651, 8.602], [6.794, 0.906, 1.632], [6.668, 3.888, 12.238], [11.708, 6.745, 3.738], [13.039, 12.326, 12.82], [7.86, 5.668, 5.369], [4.412, 13.276, 8.28]]}}, "structure_relaxed_by_dft": {"cubic_cell_side_angstrom": 13.554, "positions_angstrom": {"Ge": [[2.116, 3.643, 12.208], [2.264, 0.541, 10.26], [6.983, 9.205, 4.804], [1.053, 0.149, 0.836], [3.931, 4.471, 7.695], [11.539, 10.376, 4.702], [8.067, 9.741, 10.932], [0.977, 7.092, 6.607], [1.194, 13.167, 4.837]], "Sb": [[6.842, 13.505, 10.385], [1.786, 6.517, 12.47], [4.088, 10.653, 7.903], [4.852, 8.502, 13.52], [0.231, 10.557, 8.222], [3.621, 0.553, 5.739], [5.191, 7.147, 4.525], [7.463, 2.461, 7.59], [0.484, 9.788, 5.609], [10.156, 11.711, 6.505], [3.488, 6.214, 1.24], [9.603, 8.758, 3.658], [11.029, 9.563, 8.243], [6.901, 10.874, 7.08], [12.624, 13.198, 6.888], [2.075, 9.372, 13.471], [6.058, 11.257, 11.971], [6.979, 2.742, 4.729]], "Se": [[9.361, 11.523, 0.528], [11.911, 8.824, 0.364], [0.536, 1.86, 4.18], [9.239, 4.176, 1.597], [13.02, 3.75, 1.385], [4.759, 7.759, 10.95], [0.86, 11.889, 2.668], [11.453, 5.482, 12.332], [10.601, 5.202, 8.191], [0.341, 4.679, 6.242], [10.514, 3.023, 5.107], [0.076, 2.292, 11.5], [10.955, 0.252, 3.038], [2.137, 10.37, 11.05], [1.412, 1.679, 8.149], [3.757, 2.657, 10.486]], "Si": [[12.904, 4.861, 8.261], [11.038, 3.763, 0.231], [4.734, 1.199, 0.253], [4.295, 9.952, 10.447], [11.637, 11.082, 0.728], [5.539, 1.85, 11.722], [12.114, 11.835, 2.873], [8.55, 9.505, 1.287], [13.305, 2.74, 9.281], [13.212, 5.755, 0.238], [9.98, 3.171, 7.346], [12.876, 7.386, 1.898], [11.994, 1.259, 4.853], [8.22, 2.647, 0.228]], "Te": [[11.1, 1.42, 8.847], [4.238, 3.34, 5.042], [10.281, 1.605, 12.757], [3.81, 7.219, 7.092], [7.774, 8.532, 8.588], [8.263, 7.89, 12.933], [3.505, 12.576, 0.222], [0.279, 7.039, 9.216], [1.608, 7.556, 3.016], [5.964, 13.02, 4.812], [6.343, 10.222, 2.404], [3.063, 2.86, 1.104], [10.432, 10.846, 10.683], [6.486, 4.937, 8.331], [6.896, 0.895, 1.489], [6.854, 3.951, 12.121], [11.265, 6.517, 3.648], [13.004, 12.329, 12.626], [7.492, 5.609, 4.555], [4.559, 13.41, 8.67]]}}, "run_times": ["a learned potential's quench at 0.5 K/ps in LAMMPS, 4 melts to a run, 4 runs (399 to 401 atoms): 5,082 to 7,469 s each on 4 vCPUs (AMD EPYC).", "a learned potential's quench of 6 small cells in LAMMPS (79 atoms): 197 s on 4 vCPUs (AMD EPYC).", "r²SCAN-D3 relaxation, 6 runs (77 to 80 atoms): 121 to 629 s each on 16 vCPUs (AMD EPYC, Intel Xeon).", "r²SCAN-D3 single point, 6 runs (77 to 80 atoms): 13 to 20 s each on 16 vCPUs (AMD EPYC, Intel Xeon).", "HSE06 single point, 6 runs (77 to 80 atoms): 25 to 80 s each on 16 vCPUs (AMD EPYC)."]}